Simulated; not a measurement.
{"formula": "S4Br2O15", "space_group": "P1", "property": "orbital make-up of the electronic states", "method": {"name": "r²SCAN+rVV10, with Löwdin's projections of the states", "program": "our DFT code", "known_error": "In our tests on 61 crystals, our DFT code and VASP agreed within 0.05 eV on a centre and 1 point on a share nine times in ten, but another choice of orbitals often changes a share by 10 to 60% of itself, and typically moves a centre by 0.1 eV, or by 0.3 for an early metal's d and 0.7 for a metal's p."}, "notes": ["Our DFT code projects the states on free atoms' orbitals, made orthogonal by Löwdin's method, and our own script averages over energy, so counts and shares are approximate.", "A shell's centre is the mean energy of the middle 80% of its filled states, over all its element's atoms, and its marks are the means around their 10% and 90% points. Its count includes its share of the bonds, so a formally empty shell has one too.", "What a shell has below the lowest energy that is counted, as in the 2s bands of N, O and F, is left out, so its count can be short.", "Energies are from the valence-band top, and states are counted down to −12 eV. A shell may have gaps between its marks, so its centre is a mean and needn't be a level. Weight in a distant band can pull a mark far out, and the centre too.", "The shares of the highest filled and the lowest empty state are means over any states that are degenerate with them. Those within 0.3 eV can differ, since a flatter band nearby can outweigh that state.", "The rest of the states lies in shells that aren't named, such as most elements' outer s, or in no orbital, as between the atoms.", "These states are calculated without spin–orbit coupling, which would split Br 4p.", "The remaining notes are on the crystal's structure and ground state.", "The gap in r²SCAN+rVV10 is typically 20 to 30% too narrow, by our tests."], "values": {"filled_shells": {"S 3p": {"electrons_per_atom": 1.4, "centre_eV": -5.92, "lower_mark_eV": -9.7, "upper_mark_eV": -2.6}, "Br 4p": {"electrons_per_atom": 3.6, "centre_eV": -3.91, "lower_mark_eV": -8.8, "upper_mark_eV": -0.5}, "O 2p": {"electrons_per_atom": 4.7, "centre_eV": -2.82, "lower_mark_eV": -7.0, "upper_mark_eV": -0.5}}, "shares_within_0.3_eV_of_the_valence_band_top_percent": {"O 2p": 90, "Br 4p": 7, "the rest": 2}, "shares_within_0.3_eV_of_the_conduction_band_bottom_percent": {"Br 4p": 50, "O 2p": 34, "S 3p": 2, "the rest": 13}, "shares_of_the_highest_filled_state_percent": {"O 2p": 94, "Br 4p": 3, "the rest": 2}, "shares_of_the_lowest_empty_state_percent": {"Br 4p": 51, "O 2p": 33, "S 3p": 2, "the rest": 14}}, "structure": {"cell": {"a": 5.322, "b": 6.574, "c": 8.725, "alpha": 95.52, "beta": 94.21, "gamma": 108.46}, "sites": [["S", "1a", 0, 0, 0], ["S", "1a", 0.1665, 0.5193, 0.6301], ["S", "1a", 0.5753, 0.0433, 0.4188], ["S", "1a", 0.8228, 0.5541, 0.058], ["Br", "1a", 0.2985, 0.9935, 0.725], ["Br", "1a", 0.5236, 0.5792, 0.3347], ["O", "1a", 0.0525, 0.0742, 0.161], ["O", "1a", 0.0817, 0.5449, 0.0397], ["O", "1a", 0.1713, 0.532, 0.4603], ["O", "1a", 0.2528, 0.9613, 0.9455], ["O", "1a", 0.3022, 0.3819, 0.6886], ["O", "1a", 0.3203, 0.0164, 0.4914], ["O", "1a", 0.3949, 0.7574, 0.7107], ["O", "1a", 0.4775, 0.8257, 0.2846], ["O", "1a", 0.5836, 0.3827, 0.0082], ["O", "1a", 0.6171, 0.2109, 0.3204], ["O", "1a", 0.7884, 0.0284, 0.5205], ["O", "1a", 0.7801, 0.7534, 0.9782], ["O", "1a", 0.84, 0.6353, 0.2377], ["O", "1a", 0.8834, 0.1002, 0.8912], ["O", "1a", 0.9132, 0.5159, 0.6755]], "relaxed_in": "r²SCAN+rVV10", "starting_structure": "a guess, made by putting other elements into another crystal's structure, and relaxing or resizing it with learned potentials"}, "ground_state": {"method": "r²SCAN+rVV10", "program": "our DFT code", "energy_above_hull_meV_per_atom": 37, "magnetic_order": "none"}, "run_times": {"this_property": ["Our DFT code, r²SCAN+rVV10 single point with density of states (21 atoms, 60 k-points, 693-point k-mesh for the density of states): 53 s on 16 vCPUs (AMD EPYC)."]}}